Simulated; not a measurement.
{"formula": "Sc2TaRh9", "space_group": "P4/mmm", "property": "orbital make-up of the electronic states", "method": {"name": "r²SCAN, with Löwdin's projections of the states", "program": "our DFT code", "known_error": "In our tests on 61 crystals, our DFT code and VASP agreed within 0.05 eV on a centre and 1 point on a share nine times in ten, but another choice of orbitals often changes a share by 10 to 60% of itself, and typically moves a centre by 0.1 eV, or by 0.3 for an early metal's d and 0.7 for a metal's p."}, "notes": ["Our DFT code projects the states on free atoms' orbitals, made orthogonal by Löwdin's method, and our own script averages over energy, so counts and shares are approximate.", "A shell's centre is the mean energy of the middle 80% of its filled states, over all its element's atoms, and its marks are the means around their 10% and 90% points. Its count includes its share of the bonds, so a formally empty shell has one too.", "Energies are from the Fermi level, and states are counted down to −12 eV, or −17 for Sc 3d and Ta 5d. A shell may have gaps between its marks, so its centre is a mean and needn't be a level. Weight in a distant band can pull a mark far out, and the centre too.", "Densities of states are of both spins, and are converged to about 5%, except beside narrow peaks and in dips. Those at the Fermi level are averaged over about 0.1 eV, so beside a steep edge they take in its tail.", "The rest of the states lies in shells that aren't named, such as most elements' outer s, or in no orbital, as between the atoms. Most metals' empty p shells aren't projected on, so their neighbours' counts and shares take in part of that weight.", "The d shell of Sc is wide enough to take in part of the neighbours' states, so its weight in the filled states and at the Fermi level can be too high.", "These states are calculated without spin–orbit coupling, which would split Ta 5d."], "structure": {"cell": {"a": 3.884, "c": 11.676}, "sites": [["Sc", "2g", 0, 0, 0.3325], ["Ta", "1a", 0, 0, 0], ["Rh", "1c", 0.5, 0.5, 0], ["Rh", "2e", 0, 0.5, 0.5], ["Rh", "2h", 0.5, 0.5, 0.3324], ["Rh", "4i", 0, 0.5, 0.1612]], "relaxed_in": "r²SCAN", "starting_structure": "a guess, made by putting other elements into another crystal's structure, and relaxing or resizing it with learned potentials"}, "values": {"filled_shells": {"Sc 3d": {"electrons_per_atom": 1.8, "centre_eV": -2.49, "lower_mark_eV": -4.6, "upper_mark_eV": -0.5}, "Ta 5d": {"electrons_per_atom": 3.7, "centre_eV": -3.34, "lower_mark_eV": -5.3, "upper_mark_eV": -0.8}, "Rh 4d": {"electrons_per_atom": 8.3, "centre_eV": -2.67, "lower_mark_eV": -4.7, "upper_mark_eV": -0.8}}, "states_at_the_fermi_level_per_eV_per_atom": 0.84, "mean_states_per_eV_per_atom_in_ranges_from_the_fermi_level": {"−1.5 to 0 eV": 1.27, "−0.3 to 0 eV": 0.89, "0 to 0.3 eV": 0.79, "0 to 1.5 eV": 0.54}, "shares_at_the_fermi_level_percent": {"Rh 4d": 67, "Sc 3d": 10, "Ta 5d": 5, "the rest": 18}, "states_at_the_fermi_level_per_eV_per_atom_of_its_element": {"Sc 3d": 0.5, "Ta 5d": 0.49, "Rh 4d": 0.75}}, "ground_state": {"method": "r²SCAN", "program": "our DFT code", "energy_above_hull_meV_per_atom": 12, "magnetic_order": "none"}, "notes_on_the_results": {"notes": ["Within 1.5 eV of the Fermi level the density of states, per eV and atom and averaged over about 0.1 eV, is highest (2.03) at −1.10 eV. Within 1.5 eV of the Fermi level it is lowest (0.046) at +1.45 eV."]}, "run_times": {"this_property": ["Our DFT code, r²SCAN single point with density of states (12 atoms, 243 k-points, 1,734-point k-mesh for the density of states): 22 s on 16 vCPUs (AMD EPYC)."]}}